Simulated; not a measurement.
{"reaction": "PtF6 + HN(CH3)2 → Pt(N(CH3)2)F5 + HF", "what": "Protolysis in the gas: the N(CH3)2 of HN(CH3)2 takes the place of F on Pt, and that leaves with its H.", "about": "One reaction of two uncharged molecules in the gas. The first is a precursor for atomic layer or chemical vapour deposition, a fragment of one or the product of its earlier exchanges, and the other a co-reactant, etchant, by-product or radical that it may meet. Such reactions run where doses overlap, and are only analogues of those on a surface. The reaction was listed by rule, so the same pair may react faster in another way, and its molecules may never have been made. Each is taken as a monomer, though some, such as BH3 and many of Al's, dimerise. Formulas show which atoms are joined, and no multiple bonds.", "method": {"program": "PySCF 2.15.1, in Gaussian basis sets with density fitting. Elements beyond Kr have scalar-relativistic core potentials, and lighter ones no relativity.", "search": "The learned potential OrbMol-v2 searched each molecule's shapes, conformers and spins. It sought the path from random guesses with the bonds half made, and by drawing the free molecules together, and followed each saddle down on both sides. Isomers of one complex are taken to interconvert freely.", "structures": "The lowest few forms of each molecule and the lowest path's saddles were relaxed in ωB97X-D3(BJ), in def2-TZVP with def2-SVP on C and H. So were that path's intermediates, and the reactants' complex and the deepest one where the potential binds them by over 34 kJ/mol, in one whole spin. That functional also gave the harmonic vibrations (by finite differences), the dipoles, the Mayer bond orders and the Hirshfeld charges, whose free atoms are spherical, spin-restricted Hartree–Fock ones.", "energies": "Single points on those structures in def2-TZVPD, with no counterpoise correction. ωB97M-V is the main method, and each molecule has the spin that is lowest in it. Open shells are unrestricted, and so is a singlet saddle, pair's complex or molecule with a partly filled d shell, where ωB97X-D3(BJ) finds that lower. Those states were tested for stability only in that functional, from which the others start. The d⁰ molecules of Cr, Ru and Os were tested too, unless a doubt says otherwise, but are taken as open shells only where all four functionals prefer that by 8 kJ/mol or more, since exact exchange favours it. Other singlet molecules are restricted and untested. r²SCAN has no exact exchange, and usually puts barriers too low. Spin–orbit coupling is left out, but for the levels of free O, OH and halogen atoms, which are from separate first-order PBE0 runs in our DFT code.", "thermal_terms": "Ideal gases at 1 bar, of rigid rotors with unscaled harmonic vibrations, each in one conformer. The entropy of modes under about 100 cm⁻¹ is damped by Grimme's formula. All the methods share these terms.", "rates": "Transition-state theory from the free reactants over each saddle, with Eckart's tunnelling. That is in series with their meeting, as hard spheres 5 Å across, and with the products' parting, by detailed balance with such a meeting (or for a single product, with its falling apart at kT/h). They're forward rates, in the limit of high pressure, with any complex in a steady state. An error of 10 kJ/mol changes one eightfold at 300 °C. The shared entropies' error can be tenfold too, and isn't in the spread."}, "known_errors": ["Against measurements on small molecules, ωB97M-V missed three of our five marks. Its reaction enthalpies are off by 7 kJ/mol on average (8%) in 27 cases with no transition metal, which passed, and by 20 (24%) in 14 with one, which missed. Its 16 rates of abstraction are off threefold on average, which passed. Its 12 other rates are off twentyfold, and their changes between like cases by 106%, which missed. The worst are its only two of transition metals: Ti(NMe2)4 with NH3 is ten million times too slow, for no known reason, and Fe(CO)4 with H2, which changes spin, 20,000 times too fast. Its 20 activation energies are off by 7 kJ/mol (42%), which missed. In that order CCSD(T), which lacks that Ti case, is off by 6%, 16%, elevenfold, eightfold and 21%. Four more cases have no calculated rate. Nearly all the rates are of silanes and germanes, and none is of Mo, W, Ru, Rh or Ir, nor of an exchange between centres, a silylation, an addition to an oxo or a transfer of O.", "In 47 random cases with a rate, most of them small, a separate search from other random starts gave one over ten times higher in 1 (2%), by 300,000 times, and over ten times lower in 2.", "DFT refines only the potential's lowest saddle for a stage, unless that fails. "], "molecules": {"PtF6": {"spin": "triplet", "other_spins_over_it_kJ_mol": {"singlet, as one determinant that mixes spins (⟨S²⟩ is 1.00 in ωB97M-V), so the pure spin's gap can be twice this": {"ωB97M-V": 18.5, "PW6B95-D3(BJ)": 15.6, "PBE0-D3(BJ)": 16.4, "r²SCAN-D4": 15.9}}, "reacting_bonds": ["Pt–F 1.82 Å, order 0.93"], "charges_e": ["Pt +1.05"], "dipole_D": 0.0, "symmetry_number": 24}, "HN(CH3)2": {"spin": "singlet", "reacting_bonds": ["H–N 1.01 Å, order 0.98"], "dipole_D": 1.07, "symmetry_number": 1}, "Pt(N(CH3)2)F5": {"spin": "singlet", "other_spins_over_it_kJ_mol": {"triplet": {"ωB97M-V": 13.0, "PW6B95-D3(BJ)": 18.9, "PBE0-D3(BJ)": 13.6, "r²SCAN-D4": 20.2}}, "reacting_bonds": ["Pt–N 1.91 Å, order 0.96"], "charges_e": ["Pt +0.86"], "dipole_D": 9.55, "symmetry_number": 2}, "HF": {"spin": "singlet", "reacting_bonds": ["H–F 0.93 Å, order 0.97"], "dipole_D": 1.9, "symmetry_number": 1}}, "reaction_enthalpy_at_298_K_kJ_mol": {"ωB97M-V": -329.4, "PW6B95-D3(BJ)": -318.5, "PBE0-D3(BJ)": -307.2, "r²SCAN-D4": -272.9, "range": "56.5 kJ/mol, 18% of their mean size", "signs": "agree"}, "of_which_zero_point_kJ_mol": -12.9, "reaction_entropy_at_298_K_J_mol_K": -23.3, "ωB97M-V_reaction_free_energy_at_1_bar_kJ_mol": {"100 °C": -320.7, "200 °C": -318.6, "300 °C": -316.9, "400 °C": -315.4}, "paths": [{"whole_spin": "singlet", "tries": 240, "path": "The lowest found. A lower one may exist.", "another_search": "Those tries were in two searches, of which the other found no path.", "stages": [{"saddle_between": "the reactants' complex and the products' complex, by descents in DFT", "imaginary_mode_cm-1": "244i", "enthalpy_over_the_free_reactants_at_298_K_kJ_mol": {"ωB97M-V": -135.8, "PW6B95-D3(BJ)": -117.2, "PBE0-D3(BJ)": -108.3, "r²SCAN-D4": -78.5, "range": "57.3 kJ/mol, 52% of their mean size", "signs": "agree"}, "of_which_zero_point_kJ_mol": -9.2, "entropy_at_298_K_J_mol_K": -132.8, "parting": ["Pt–F 2.64 Å, order 0.17", "H–N 1.57 Å, order 0.13"], "forming": ["Pt–N 2.71 Å, order 0.18", "H–F 0.97 Å, order 0.84"], "charge_on_the_first_reactants_atoms_e": -0.38, "spin_on_them": -0.94, "structure_Å": "Pt 0.00 0.00 0.00; F -1.65 0.57 -0.66; F -0.08 -1.56 -1.01; F -0.47 1.44 2.16; F 1.69 -0.45 0.65; F -0.82 -0.95 1.36; F 0.84 0.83 -1.47; C -0.02 3.48 -0.56; H 0.20 4.53 -0.29; H -1.10 3.28 -0.47; H 0.29 3.33 -1.61; N 0.73 2.60 0.30; H 0.01 2.05 1.57; C 2.15 2.77 0.29; H 2.64 1.98 0.88; H 2.40 3.76 0.72; H 2.54 2.74 -0.75"}]}, {"whole_spin": "triplet", "tries": 176, "path": "The lowest found. A lower one may exist.", "stages": [{"saddle_between": "the reactants' complex and the products' complex, by descents on the potential, whose saddle is like this one", "imaginary_mode_cm-1": "242i", "enthalpy_over_the_free_reactants_at_298_K_kJ_mol": {"ωB97M-V": -136.9, "PW6B95-D3(BJ)": -118.8, "PBE0-D3(BJ)": -109.1, "r²SCAN-D4": -80.1, "range": "56.8 kJ/mol, 51% of their mean size", "signs": "agree"}, "of_which_zero_point_kJ_mol": -8.3, "entropy_at_298_K_J_mol_K": -125.4, "parting": ["Pt–F 2.62 Å, order 0.17", "H–N 1.57 Å, order 0.13"], "forming": ["Pt–N 2.72 Å, order 0.17", "H–F 0.97 Å, order 0.84"], "charge_on_the_first_reactants_atoms_e": -0.38, "spin_on_them": 1.06, "structure_Å": "Pt 0.00 0.00 0.00; F 1.55 0.15 1.03; F -0.40 1.79 0.28; F -0.98 -0.39 1.53; F -1.48 -0.20 -1.10; F 1.00 0.52 -1.51; F -0.43 -2.57 0.29; C 2.89 -1.81 -0.77; H 3.22 -0.79 -1.01; H 3.00 -1.96 0.31; H 3.52 -2.51 -1.34; N 1.51 -1.94 -1.15; H 0.38 -2.54 -0.24; C 1.26 -2.10 -2.56; H 1.55 -3.12 -2.86; H 1.87 -1.39 -3.15; H 0.19 -1.95 -2.78"}], "lowest_complexes_found": [{"what": "the products' complex", "enthalpy_over_the_free_reactants_at_298_K_kJ_mol": {"ωB97M-V": -348.3, "PW6B95-D3(BJ)": -328.7, "PBE0-D3(BJ)": -322.6, "r²SCAN-D4": -285.7, "range": "62.6 kJ/mol, 19% of their mean size", "signs": "agree"}, "entropy_at_298_K_J_mol_K": -117.6, "parting": ["Pt–F 3.60 Å, order 0.03", "H–N 2.78 Å, order 0.00"], "forming": ["Pt–N 2.00 Å, order 0.68", "H–F 0.95 Å, order 0.91"], "charge_on_the_first_reactants_atoms_e": -0.52, "spin_on_them": 1.05}, {"what": "the reactants' complex", "enthalpy_over_the_free_reactants_at_298_K_kJ_mol": {"ωB97M-V": -294.7, "PW6B95-D3(BJ)": -273.4, "PBE0-D3(BJ)": -264.7, "r²SCAN-D4": -227.8, "range": "66.9 kJ/mol, 25% of their mean size", "signs": "agree"}, "entropy_at_298_K_J_mol_K": -119.0, "parting": ["Pt–F 1.97 Å, order 0.55", "H–N 1.06 Å, order 0.83"], "forming": ["Pt–N 3.51 Å, order 0.00", "H–F 1.51 Å, order 0.18"], "charge_on_the_first_reactants_atoms_e": -0.67, "spin_on_them": 1.01}]}], "rates": {"whole_spin": "triplet", "°C": [100, 200, 300, 400], "log10_rate_constant_cm3_per_molecule_and_s": {"ωB97M-V": [-9.5, -9.4, -9.4, -9.3], "PW6B95-D3(BJ)": [-9.5, -9.4, -9.4, -9.3], "PBE0-D3(BJ)": [-9.5, -9.4, -9.4, -9.3], "r²SCAN-D4": [-9.5, -9.4, -9.4, -9.3], "range": [0.0, 0.0, 0.0, 0.0]}, "ωB97M-V_log10_chance_per_collision": [0.0, 0.0, 0.0, 0.0], "ωB97M-V_limited_at_300_°C_by": "the reactants' meeting, so this is only a ceiling, and the need to line up can make the real rate far lower", "ωB97M-V_tunnelling_factor_at_the_highest_saddle": [1.0, 1.0, 1.0, 1.0]}, "doubts": ["An open 5d shell has strong spin–orbit coupling, which is left out, and can move these energies by tens of kJ/mol.", "Some of these results are doubtful; see the notes after them."], "notes_on_the_results": {"doubts": ["Pt(N(CH3)2)F5 mixes spins (⟨S²⟩ is 0.48 in ωB97M-V, for 0), so one determinant describes it poorly, and nothing was projected out.", "In ωB97X-D3(BJ) Pt(N(CH3)2)F5 has a singlet form at least 226 kJ/mol lower, in which one C–H bond has parted and a new H–F bond has formed, so it may not last.", "The singlet saddle mixes spins (⟨S²⟩ is 1.01 in ωB97M-V, for 0), so one determinant describes it poorly, and nothing was projected out.", "The rate is the triplet path's, which the products in their lowest spins can reach only by a change of spin. That crossing wasn't calculated, and can make it far slower, unless they can first form in that spin at little cost.", "Its highest saddle lies below the free reactants in electronic energy, where transition-state theory overstates the rate. No barrier was sought on the way into the complex before it."]}, "run_times": ["search over shapes, conformers and spins, with the learned potential OrbMol-v2, 4 runs (2 to 15 atoms): 12 to 121 s each on 4 vCPUs (AMD EPYC, Intel Xeon).", "ωB97X-D3(BJ) relaxations and vibrations, and single points in four functionals, in PySCF (7 atoms): 4,288 s on 16 vCPUs (AMD EPYC).", "ωB97X-D3(BJ) relaxations and vibrations, and single points in four functionals, in PySCF, 2 runs (2 to 10 atoms): 10 to 95 s each on 4 vCPUs (AMD EPYC).", "ωB97X-D3(BJ) relaxations and vibrations, and single points in four functionals, in PySCF (15 atoms): 3,836 s on 8 vCPUs (AMD EPYC).", "search for a reaction's path, with the learned potential OrbMol-v2, 4 runs (17 atoms): 642 to 1,068 s each on 16 vCPUs (AMD EPYC).", "ωB97X-D3(BJ) saddle search and vibrations, and single points in four functionals, in PySCF, 2 runs (17 atoms): 2,295 to 5,220 s each on 16 vCPUs (AMD EPYC).", "ωB97X-D3(BJ) relaxation of a complex, its vibrations, and single points in four functionals, in PySCF, 2 runs (17 atoms): 3,461 to 3,474 s each on 16 vCPUs (AMD EPYC)."]}